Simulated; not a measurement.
{"material": "amorphous Ge₂₈Sb₁₇S₅₅", "family": "chalcogenide glasses", "design": {"Ge": 28, "As": 0, "Sb": 17, "Si": 0, "Ga": 0, "chalcogens": {"S": 100}}, "nominal_atomic_percent": {"Ge": 28, "Sb": 17, "S": 55.0}, "method": "One small cell of this glass, which a learned potential quenched from the melt. r²SCAN-D3 in the DFT code relaxed the atoms without spin, in a cell whose volume the potential had set, and HSE06 was run on the result. A gap lies between a cell's highest filled and lowest empty levels at Γ. The gap without tail states leaves about four orbitals per hundred atoms out of each band. The formation energy is from the elements' crystals, with no correction. The quench is many orders of magnitude faster than any real melt's, and the glass has no hydrogen or pores, so a deposited film may be denser or lighter. This composition may crystallise or unmix when it is really melted. In tests r²SCAN-D3 lowered the potential's resting cells by 20 to 75 meV/atom, so the potential's structures are approximate.", "check_against_measurements": "None of these values has been checked against measurements.", "atoms_in_the_cell": {"Ge": 23, "S": 45, "Sb": 14}, "shows_crystalline_order": false, "formation_energy_ev_per_atom": -0.202, "r2scan_gap_ev": 0.676, "r2scan_gap_without_tail_states_ev": 1.849, "hse06_gap_ev": 1.005, "hse06_gap_without_tail_states_ev": 2.297, "relaxation": {"converged": true, "steps": 17, "energy_change_ev": -2.641, "largest_force_left_ev_per_angstrom": 0.058}, "structure_from_the_learned_potential": {"cubic_cell_side_angstrom": 13.028, "positions_angstrom": {"Ge": [[12.398, 9.272, 6.724], [2.748, 12.033, 2.124], [9.664, 12.712, 8.515], [9.675, 0.39, 11.889], [2.106, 7.923, 5.296], [3.275, 6.135, 11.415], [6.742, 6.503, 12.564], [8.433, 3.293, 10.109], [8.69, 9.464, 9.205], [4.549, 12.818, 12.917], [9.448, 8.918, 6.901], [8.044, 6.018, 7.408], [2.92, 11.595, 9.775], [9.949, 1.645, 2.171], [11.695, 6.239, 8.821], [1.873, 8.287, 9.029], [10.39, 4.679, 12.796], [10.211, 9.054, 1.01], [2.303, 1.765, 4.425], [10.937, 3.112, 9.631], [8.489, 7.69, 11.025], [9.052, 3.274, 3.79], [7.892, 12.623, 0.469]], "S": [[2.798, 2.502, 6.472], [7.986, 0.887, 10.023], [7.27, 3.649, 8.057], [6.876, 10.628, 8.585], [3.889, 8.6, 4.104], [10.45, 7.731, 12.235], [2.699, 0.767, 0.676], [10.381, 5.076, 3.722], [7.282, 0.692, 6.131], [7.06, 3.828, 2.763], [1.935, 2.097, 9.76], [7.783, 8.686, 5.419], [0.076, 1.949, 4.303], [3.993, 4.99, 9.661], [4.573, 11.014, 1.197], [4.736, 12.544, 10.719], [2.336, 6.921, 7.308], [8.068, 9.332, 1.713], [11.639, 4.145, 7.78], [3.503, 3.071, 3.082], [11.218, 8.285, 2.872], [1.134, 11.67, 11.066], [8.738, 12.827, 2.554], [1.008, 6.309, 4.226], [10.043, 11.01, 10.1], [2.701, 12.238, 7.674], [11.542, 0.906, 9.601], [10.733, 10.663, 6.232], [1.359, 7.171, 10.937], [6.662, 4.328, 12.008], [9.322, 6.072, 9.505], [0.023, 9.542, 8.827], [11.099, 11.014, 0.439], [2.912, 12.606, 4.269], [3.679, 9.487, 9.512], [9.384, 2.447, 0.085], [3.066, 4.49, 12.912], [4.766, 7.585, 12.25], [6.215, 1.129, 0.419], [12.096, 4.032, 11.343], [11.195, 7.344, 6.556], [6.293, 7.082, 8.457], [0.974, 9.833, 5.333], [1.189, 10.537, 1.681], [4.938, 5.645, 5.233]], "Sb": [[12.61, 1.254, 1.999], [4.365, 6.453, 2.999], [12.015, 4.612, 1.96], [12.15, 11.416, 2.648], [5.356, 3.301, 4.711], [0.293, 7.257, 2.06], [5.868, 8.996, 6.995], [9.091, 2.319, 6.354], [1.116, 1.098, 7.671], [0.595, 1.014, 11.479], [4.481, 3.221, 11.311], [7.046, 10.202, 12.693], [7.209, 6.461, 2.24], [6.032, 1.318, 8.146]]}}, "structure_relaxed_by_dft": {"cubic_cell_side_angstrom": 13.028, "positions_angstrom": {"Ge": [[12.314, 9.205, 6.756], [2.572, 12.16, 2.172], [9.632, 12.503, 8.52], [9.835, 0.53, 11.886], [2.014, 7.916, 5.214], [3.107, 6.189, 11.478], [6.539, 6.617, 12.722], [8.658, 3.692, 10.134], [8.575, 9.336, 9.292], [4.51, 12.774, 0.005], [9.416, 8.736, 6.985], [7.789, 5.607, 7.331], [2.988, 11.485, 9.868], [9.883, 1.676, 2.195], [11.822, 5.826, 8.935], [1.761, 8.305, 8.999], [10.327, 4.616, 12.473], [10.239, 9.161, 1.067], [2.357, 1.985, 4.332], [10.909, 2.858, 9.041], [8.126, 8.255, 11.508], [9.17, 3.388, 3.751], [8.03, 12.622, 0.322]], "S": [[2.966, 2.622, 6.379], [8.143, 0.641, 10.059], [6.703, 3.681, 8.679], [6.914, 10.63, 8.476], [3.849, 8.644, 4.142], [10.201, 7.816, 12.342], [2.613, 0.787, 0.604], [10.577, 5.089, 3.453], [7.602, 0.939, 6.244], [7.082, 3.965, 2.685], [1.965, 1.938, 9.731], [7.789, 8.395, 5.542], [0.141, 2.167, 4.257], [3.937, 5.188, 9.703], [4.359, 11.054, 1.424], [4.81, 12.341, 10.873], [2.124, 6.898, 7.264], [8.176, 9.393, 1.993], [12.154, 3.998, 7.553], [3.646, 3.17, 2.964], [11.447, 8.43, 2.803], [1.165, 11.522, 11.098], [8.669, 12.849, 2.528], [0.989, 6.283, 4.103], [10.079, 10.812, 10.063], [3.043, 12.122, 7.752], [11.801, 0.656, 9.085], [10.617, 10.555, 6.314], [1.21, 7.208, 10.905], [6.578, 4.444, 12.278], [9.334, 5.778, 9.224], [12.973, 9.567, 8.838], [11.089, 11.13, 0.49], [2.938, 12.842, 4.26], [3.648, 9.351, 9.549], [9.317, 2.474, 0.121], [2.787, 4.441, 12.816], [4.505, 7.621, 12.52], [6.239, 1.05, 0.363], [11.974, 3.874, 10.915], [11.153, 7.284, 6.563], [6.413, 7.14, 8.65], [0.852, 9.795, 5.326], [1.03, 10.628, 1.99], [5.047, 5.623, 5.288]], "Sb": [[12.541, 1.375, 1.979], [4.465, 6.495, 3.06], [12.138, 4.561, 1.594], [11.937, 11.574, 2.786], [5.529, 3.343, 4.587], [0.35, 7.213, 1.885], [5.831, 8.862, 7.093], [9.363, 2.726, 6.255], [1.453, 0.991, 7.528], [0.279, 0.833, 11.135], [4.522, 3.44, 11.295], [6.954, 10.161, 13.018], [7.379, 6.626, 2.353], [6.399, 1.252, 8.287]]}}, "run_times": ["a learned potential's quench at 0.5 K/ps in LAMMPS, 4 melts to a run, 4 runs (400 atoms): 6,398 to 7,802 s each on 4 vCPUs (AMD EPYC).", "a learned potential's quench of 6 small cells in LAMMPS (82 atoms): 277 s on 4 vCPUs (AMD EPYC).", "r²SCAN-D3 relaxation, 6 runs (82 atoms): 118 to 686 s each on 16 vCPUs (AMD EPYC, Intel Xeon).", "r²SCAN-D3 single point, 6 runs (82 atoms): 7 to 17 s each on 16 vCPUs (AMD EPYC, Intel Xeon).", "HSE06 single point, 6 runs (82 atoms): 14 to 41 s each on 16 vCPUs (AMD EPYC, Intel Xeon)."]}